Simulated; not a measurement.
{"property": "how strain changes a point defect's energies", "host": "β-Si3N4", "formula": "Si3N4", "defect": "B on a site of Si paired with B on a site of Si", "symbol": "B_Si–B_Si", "method": "Plane-wave PAW DFT, in a supercell of 168 sites with one k-point away from Γ, Gaussian smearing of 0.01 eV and no symmetry, at 0 K and without vibrations, dispersion or spin–orbit coupling. Each charge starts from its own lowest site, structure and spin, which a search of many sites, rebonded shapes and random moves had found in r²SCAN and HSE06, without strain and with an older build. HSE06 relaxed the atoms to 0.005 eV/Å without strain, and to 0.01 at each strain of the series. DD-r²SCAN and r²SCAN each moved the atoms again, without strain. Each method has its own lattice and elastic constants, and its cutoff's middle is 510 eV in HSE06, 570 eV in DD-r²SCAN and 570 eV in r²SCAN. DD-r²SCAN is a dielectric-dependent global hybrid on r²SCAN, whose 24.8% of exact exchange is the inverse of r²SCAN's optical permittivity. Each relaxed cell was searched for lower electronic states, with an open shell's net spin held. A strained one starts from the unstrained structure and magnetic order, so another form may come lower under strain. Dipoles come from the stress less the perfect supercell's, averaged over the defect's own symmetry. Charged formation energies have Kumagai and Oba's correction, with r²SCAN's static permittivity and its slope in the strain. Their dipoles take the band edge's own slope, in place of the program's estimated offset.", "known_error": "Against measurements, and as a share of their mean size, HSE06 missed the volumes of 12 dopants in Si, Ge, GaAs and diamond by 20% on average, the pressure shifts of 16 levels in Si, Ge, GaAs and InP by 19%, and the traceless dipoles of 6 defects in Si and diamond by 26%, with every clear sign right. Most of those levels' shifts are largely the band's own. No other host was checked, and so no oxide or nitride.", "definitions": "Strain and stress are positive in tension. The conventional cell's a lies along x and its b in the plane of x and y, and tensors are listed as xx, yy, zz, yz, xz and xy. The elastic dipole is minus the formation energy's slope in the strain, with the atoms' chemical potentials fixed. The relaxation volume is that energy's slope in the pressure, where 1 Å³ is 6.24 meV/GPa. It's the crystal's change of volume at a fixed number of sites. An atom's listed neighbours are only its nearest, and may leave out bonds that are over about a tenth longer. A charged defect's values depend on where its electrons go, and have the Fermi level tied to the valence band's top unless they name the conduction band. Where a strain splits either edge, dipoles and slopes take its mean, while the series takes the highest valence state and the lowest conduction one. Under biaxial strain the crystal is a film on the named plane with a free face, and under uniaxial stress a bar along the named direction with free sides, both by linear elasticity. Slopes are for the printed orientation under each equivalent plane or direction. The series takes at each sign the one that lowers the energy most, as if the defect could turn. Each charge is oriented and turned by itself, so the difference of two charges' printed slopes needn't be a level's. The values hold only for the printed form and its copies under the host's symmetry. Any form on an unlike site or along an unlike bond wasn't strained, though it can lie close in energy and have slopes of the other sign.", "notes": ["At the charge -2: In the search this pair lay above its separated parts at every Fermi level, so it isn't bound, and would last only while they can't move.", "By the search it can also take the charge 0 and +1, at which it wasn't strained.", "All the methods share a supercell and k-point that needn't have the host's symmetry. Where an unpaired electron has nearly equal orbitals to choose from, that can pick one or turn the dipole."], "host_crystal": {"space_group": "P6_3/m", "a_b_c_Å": {"HSE06": [7.598, 7.598, 2.903], "DD-r²SCAN": [7.566, 7.566, 2.892], "r²SCAN": [7.605, 7.605, 2.906]}, "volume_per_atom_Å3": {"HSE06": 10.36, "DD-r²SCAN": 10.24, "r²SCAN": 10.4}, "bulk_modulus_GPa": {"HSE06": 257, "DD-r²SCAN": 269, "r²SCAN": 254}, "elastic_constants_in_HSE06_GPa": {"C11": 439, "C12": 199, "C13": 116, "C33": 571, "C44": 109, "C66": 120}, "band_gap_eV": {"HSE06": 5.78, "DD-r²SCAN": 7.01, "r²SCAN": 4.99}, "gap_under_pressure_meV_per_GPa": {"HSE06": 13.8, "DD-r²SCAN": 14.1, "r²SCAN": 14.4}, "dipole_to_add_per_unit_charge_for_the_conduction_band_in_HSE06_eV": [-4.3, -4.3, 21.1, 0.0, 0.0, 0.0]}, "states": [{"charge": -1, "net_spin_μB": 1, "structure_in_HSE06": {"point_group_within_0.04_Å": "m", "in_words": "One B has 4 N at 1.58 to 1.70 Å, and lies on a site of Si, which in the perfect crystal has 4 neighbours at a mean 1.73 Å. One B has 4 N at 1.56 to 1.73 Å, and lies on a site of Si, which in the perfect crystal has 4 neighbours at a mean 1.73 Å. The largest moments, in μB, are 0.71 on N.", "nearest_atoms_Å": ["B -1.52 0.15 0.00", "B 1.52 -0.15 0.00", "N 1.36 1.40 0.00", "N -1.52 1.00 -1.34", "N -1.52 1.00 1.33", "N 2.25 -0.66 -1.33", "N 2.25 -0.66 1.33", "N -2.77 -0.86 0.00", "N -0.09 -0.79 0.00"]}, "Bader_charges_and_volumes_in_HSE06": "B +2.24 e and 1.8 Å³; B +2.24 e and 1.8 Å³; the perfect host's N -2.39 e and 15.7 Å³; the perfect host's Si +3.19 e and 3.2 Å³", "elastic_dipole_eV": {"HSE06": [-19.4, -19.9, -25.5, 0.0, 0.0, 0.7], "DD-r²SCAN": [-19.4, -20.0, -25.8, 0.0, 0.0, 0.7], "r²SCAN": [-18.7, -19.2, -25.2, 0.0, 0.0, 0.7]}, "relaxation_volume_Å3": {"HSE06": -13.4, "DD-r²SCAN": -12.9, "r²SCAN": -13.2}, "relaxation_volume_with_the_Fermi_level_at_the_conduction_band_Å3": {"HSE06": -15.6, "DD-r²SCAN": -15.1, "r²SCAN": -15.5}, "slopes_of_the_formation_energy": {"meV_per_%_of_biaxial_strain": {"(0 0 1)": {"HSE06": 290, "DD-r²SCAN": 290, "r²SCAN": 280}}, "meV_per_%_of_strain_under_uniaxial_stress": {"[1 0 0]": {"HSE06": 80, "DD-r²SCAN": 79, "r²SCAN": 77}, "[1 1 0]": {"HSE06": 76, "DD-r²SCAN": 78, "r²SCAN": 74}, "[0 1 0]": {"HSE06": 94, "DD-r²SCAN": 94, "r²SCAN": 92}}}}, {"charge": -2, "net_spin_μB": 0, "structure_in_HSE06": {"point_group_within_0.1_Å": "1", "in_words": "One B has 4 N at 1.60 to 1.66 Å, and lies on a site of Si, which in the perfect crystal has 4 neighbours at a mean 1.73 Å. One B has 4 N at 1.59 to 1.66 Å, and lies on a site of Si, which in the perfect crystal has 4 neighbours at a mean 1.73 Å.", "nearest_atoms_Å": ["B 1.14 -0.54 -0.69", "B -1.14 0.54 0.69", "N 0.41 -0.14 -2.06", "N -1.98 0.12 -0.61", "N 0.33 -0.09 0.62", "N 2.65 0.07 -0.70", "N -1.02 2.17 0.73", "N 1.36 -2.18 -0.71", "N -1.94 0.10 2.06"]}, "Bader_charges_and_volumes_in_HSE06": "B +2.24 e and 1.8 Å³; B +2.24 e and 1.8 Å³", "elastic_dipole_eV": {"HSE06": [-22.7, -21.5, -21.5, -0.2, 0.1, 0.2], "DD-r²SCAN": [-22.8, -21.6, -21.6, -0.2, 0.1, 0.2], "r²SCAN": [-21.7, -20.5, -20.8, -0.2, 0.1, 0.2]}, "relaxation_volume_Å3": {"HSE06": -13.7, "DD-r²SCAN": -13.1, "r²SCAN": -13.2}, "relaxation_volume_with_the_Fermi_level_at_the_conduction_band_Å3": {"HSE06": -18.1, "DD-r²SCAN": -17.6, "r²SCAN": -17.9}, "slopes_of_the_formation_energy": {"meV_per_%_of_biaxial_strain": {"(0 0 1)": {"HSE06": 355, "DD-r²SCAN": 357, "r²SCAN": 339}}, "meV_per_%_of_strain_under_uniaxial_stress": {"[1 0 0]": {"HSE06": 111, "DD-r²SCAN": 112, "r²SCAN": 107}, "[1 1 0]": {"HSE06": 96, "DD-r²SCAN": 96, "r²SCAN": 91}, "[0 1 0]": {"HSE06": 100, "DD-r²SCAN": 101, "r²SCAN": 96}}}}], "levels": [{"transition": "(-1/-2)", "notes": ["These charges' lowest forms are different centres, on unlike sites, along unlike axes or with their parts exchanged. So this level and its shifts hold only if the defect can move from one to the other."], "above_the_valence_band_eV": {"HSE06": 1.91, "DD-r²SCAN": 2.56, "r²SCAN": 1.37}, "growth_of_its_distance_from_the_valence_band_meV_per_GPa": {"HSE06": -2, "DD-r²SCAN": -2, "r²SCAN": 0}, "growth_of_its_distance_from_the_conduction_band_meV_per_GPa": {"HSE06": 16, "DD-r²SCAN": 16, "r²SCAN": 15}}], "agreement_of_the_methods": "Each of the defect's volumes and slopes has 3 methods. Of the 13 that aren't close to zero, they agree on every sign, and their range is a median 4% of the largest size.", "series_in_HSE06": {"hydrostatic_pressure": {"volume_change_%": [-1.5, 0.0, 1.5], "pressure_GPa": [3.96, 0.0, -3.74], "band_gap_eV": [5.837, 5.784, 5.731], "charge_-1": {"change_in_formation_energy_meV": [-332, 0, 314], "mean_distance_from_B_to_its_4_nearest_N_Å": [1.61, 1.621, 1.631]}, "charge_-2": {"change_in_formation_energy_meV": [-337, 0, 320], "mean_distance_from_B_to_its_4_nearest_N_Å": [1.611, 1.622, 1.632]}, "(-1/-2)_between_different_centres_above_the_valence_band_eV": [1.901, 1.907, 1.912]}, "biaxial_strain_on_(0 0 1)": {"strain_%": [-2.0, -1.0, 0.0, 1.0, 2.0], "stress_GPa": [-12.24, -6.02, 0.0, 5.8, 11.34], "volume_change_per_unit_strain": 1.59, "band_gap_eV": [5.433, 5.61, 5.784, 5.918, 5.763], "rise_of_the_valence_top_beyond_its_mean_slope_meV": [2, 1, 0, 1, 4], "charge_-1": {"change_in_formation_energy_meV": [-655, -310, 0, 271, 499], "mean_distance_from_B_to_its_4_nearest_N_Å": [1.597, 1.608, 1.621, 1.633, 1.647]}, "charge_-2": {"change_in_formation_energy_meV": [-769, -370, 0, 337, 636], "mean_distance_from_B_to_its_4_nearest_N_Å": [1.599, 1.611, 1.622, 1.633, 1.645]}, "(-1/-2)_between_different_centres_above_the_valence_band_eV": [1.792, 1.846, 1.907, 1.973, 2.043]}, "uniaxial_stress_along_[1 0 0]_unless_another_is_named": {"strain_%": [-1.0, 0.0, 1.0], "stress_GPa": [-3.38, 0.0, 3.43], "volume_change_per_unit_strain": 0.46, "band_gap_eV": [5.732, 5.784, 5.831], "charge_-1": {"direction": ["[0 1 0]", null, "[1 1 0]"], "change_in_formation_energy_meV": [-99, 0, 73], "mean_distance_from_B_to_its_4_nearest_N_Å": [1.617, 1.621, 1.623]}, "charge_-2": {"direction": ["[1 0 0]", null, "[1 1 0]"], "change_in_formation_energy_meV": [-116, 0, 90], "mean_distance_from_B_to_its_4_nearest_N_Å": [1.618, 1.622, 1.625]}, "(-1/-2)_between_different_centres_above_the_valence_band_eV": [1.889, 1.907, 1.924]}}, "run_times": ["HSE06 relaxation and search for lower states of the perfect supercell, in the DFT code (168 atoms): 25 s on one H200.", "HSE06 relaxation and search for lower states, in the DFT code, 2 runs (168 atoms): 1,458 to 1,697 s each on 8 vCPUs (AMD EPYC 9755).", "HSE06 relaxations and searches for lower states under strain of the perfect supercell, in the DFT code, 4 runs (168 atoms): 36 to 72 s each on one H200.", "HSE06 relaxations and searches for lower states under strain of the perfect supercell, in the DFT code (168 atoms): 38 s on one H100.", "HSE06 relaxations and searches for lower states under strain, in the DFT code, 2 runs (168 atoms): 7,794 to 8,344 s each on 8 vCPUs (Intel Xeon).", "DD-r²SCAN relaxation and search for lower states of the perfect supercell, in the DFT code (168 atoms): 33 s on one H100.", "DD-r²SCAN relaxation and search for lower states, in the DFT code, 2 runs (168 atoms): 1,349 to 1,514 s each on 8 vCPUs (Intel Xeon).", "r²SCAN relaxation and search for lower states of the perfect supercell, in the DFT code (168 atoms): 95 s on 8 vCPUs (AMD EPYC).", "r²SCAN relaxation and search for lower states, in the DFT code, 2 runs (168 atoms): 105 to 172 s each on 8 vCPUs (Intel Xeon)."]}